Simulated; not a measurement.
{"series": "the In 3d line of In that is bonded to three O and two P at an interface, from that of the InP there, by the stack", "what_changes": "the stack, and the atom's own place and strain", "about": "These values are gathered from the members' own records, and the series may have further members that aren't given here. A pair of members is compared in the methods that have both. The methods disagree on it if two put it in opposite orders, each by more than any stated margin, and it's otherwise too close to tell if one is within that margin. Signs are counted likewise. A percentage is null where the mean size is within the margin. Agreement between methods doesn't show that they're right.", "quantities": [{"quantity": "its shift, in eV", "methods_and_checks": ["XPS binding energies by ΔSCF in VASP 6.6.1, with plane waves to 420 eV and PAW potentials, in the screened hybrid HSE06, the meta-GGA r²SCAN and the GGA PBEsol, each self-consistent. A binding energy is the total energy with one core electron taken from one atom, less the ground state's, with the atoms held. The valence electrons relax about the hole. The hole is spherical and has no spin, and the other core electrons are frozen, so there are no multiplets, spin–orbit splittings, satellites or widths. The structures were relaxed beforehand in our DFT code's HSE06. The runs have the one k-point (¼, ¼, ¼). The electron leaves the cell, and the hole's periodic images are removed by this study's own solution of Komsa and Pasquarello's model, with the layers' calculated optical permittivities. That leaves a lone hole at its nearest interface, with the thick layer on each side going on for ever, and with any layer of under 8.5 Å between them as it is. No layer has free carriers. Each binding energy is calculated as a difference from the same line in a gas. A shift uses no measured value. The valence edge of InP is its bulk's, at the layer's middle in the clean stack, in each functional's own bands, and a crystal's includes spin–orbit coupling. Its distance from this cell's last filled level is our DFT code's, with r²SCAN's for PBEsol. A measurement from the Fermi level is higher by that level's height over the edge. Against measurements, this study's HSE06 values (r²SCAN's at metals) were off on average by 0.32 eV (28.4%) in 55 shifts of atoms at interfaces or defects (with the right sign in 50 of the 51 of 0.3 eV or more), 0.33 eV (12.1%) in 16 shifts between layers (with the right sign in 16 of the 16 of 0.3 eV or more) and 0.42 eV (42% of a typical shift of 1 eV) in 38 lines counted from another element's or from a metal's Fermi level. Our marks are 25% with nine right signs in ten for each of the first two groups, and 0.5 eV for the third. By those, the first misses. Without GeO₂'s values, whose miss led us to change Ge's PAW file, the first group was 0.29 eV (26.6%) off, and the first misses. 49 more measured values have no calculated one. A measured peak's assignment to a bonding is itself often inferred, and some were measured on another shell, as Ga's and Ge's 3d. Of the shifts in the first two groups, In's 2 were 0.20 eV (41%) off, too small. As a test of the frozen core, HSE06's shifts between gas molecules were set against all-electron ΔSCF in PySCF: In 3d was, in one shift, within 0.01 eV (1%). Each value is one atom's, in one small model, and atoms of one bonding differ by a few tenths of an eV in a glass. The core is frozen but for the hole."], "members": [{"member": "In1 in a stack of Al₂O₃ on In-terminated InP(001), 0.3 Å into the InP from interface 2", "note": "The disorder of so small a cell leaves a built-in field of about 0.5 V/nm in the film, in HSE06, which shifts its levels with depth.", "HSE06": -0.04, "r²SCAN": -0.05, "PBEsol": -0.11}, {"member": "In88 in a stack of HfO₂ on In-terminated InP(001), 0.6 Å into the InP from interface 1", "HSE06": -0.01, "r²SCAN": -0.01, "PBEsol": -0.07}, {"member": "In99 in a stack of Al₂O₃ on In-terminated InP(001), 0.2 Å into the InP from interface 1", "note": "The disorder of so small a cell leaves a built-in field of about 0.5 V/nm in the film, in HSE06, which shifts its levels with depth.", "HSE06": 0.4, "r²SCAN": 0.34, "PBEsol": 0.22}], "agreement": {"margin": 0.1, "all methods": {"on_each_member's_sign": {"agree": 1, "disagree": 0, "too_close_to_tell": 2}, "on_each_pair's_order": {"agree": 2, "disagree": 0, "too_close_to_tell": 1}}, "r²SCAN against HSE06": {"on_each_member's_sign": {"agree": 1, "disagree": 0, "too_close_to_tell": 2}, "on_each_pair's_order": {"agree": 2, "disagree": 0, "too_close_to_tell": 1}, "mean_difference": -0.0233, "mean_absolute_difference_as_percent_of_the_mean_size": 15.6, "mean_absolute_difference_in_changes_between_members_as_percent_of_their_mean_size": 13.6}, "PBEsol against HSE06": {"on_each_member's_sign": {"agree": 1, "disagree": 0, "too_close_to_tell": 2}, "on_each_pair's_order": {"agree": 2, "disagree": 0, "too_close_to_tell": 1}, "mean_difference": -0.103, "mean_absolute_difference_as_percent_of_the_mean_size": 68.9, "mean_absolute_difference_in_changes_between_members_as_percent_of_their_mean_size": 27.3}}}]}